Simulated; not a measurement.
{"material": "Cmcm CrB(010) on Pm-3m SrZrO₃(100)", "family": "metals on semiconductors and insulators", "design": {"substrate": "SrZrO3 Pm-3m", "film": "CrB", "fit": 1}, "method": "One abrupt interface between two stoichiometric slabs in vacuum, at 0 K, with the film strained to the substrate. Indices are on the axes of each space group's standard setting. Each crystal was relaxed beforehand in r²SCAN+rVV10 in VASP. The learned potential PET-MAD ranked its faces and endings, and with D3 chose the arrangement, and but for magnetic metals and some other magnets set the film's thinning and inner displacements and each slab's far face, which DFT holds as they are. r²SCAN+rVV10 in our DFT code (PAW, 480 eV, dipole correction) relaxed up to 6 Å on each side of the interface, and the same atoms of each slab alone, for up to three pairs of endings. The values are those of the pair with the highest work of separation less the cost of its two cuts, which is the potential's less what the bare slabs gain in DFT. Band edges are those of the unstrained bulk crystals in HSE06, plus any spin–orbit shift from r²SCAN in VASP, lined up by the atoms' potentials in each slab's middle, and followed to the interface along any field there.", "check_against_measurements": {"summary": "The barriers were compared with published measurements on 249 pairs, whatever face was measured and with a pair's two barriers related by its measured gap, and were 0.45 eV off for electrons and 0.53 for holes (root mean square), with the largest misses on wide gaps. Their differences between two substrates under one metal beat predicting none, though for electrons only narrowly without the gaps of over 5 eV, but those between two metals on one substrate didn't: they were 0.44 eV off against 0.38, though 70% of those measured at 0.2 eV or more had the right sign. The works were compared with those of 62 pairs, mostly from liquid drops on ceramics or glass and then raised by 28% (the median by which the solid metals' calculated surface energies exceed their liquids' measured surface tensions), and were 0.76 J/m² too high on average, most of all on nitrides, SiC and diamond, and their differences were worse than predicting none (1.04 against 0.54 J/m²). The dipole is unchecked. Where two metals' barriers were calculated to differ by 0.65 eV or more, the measured difference was typically a third of that, so a ranking of metals is the calculation's, and may not hold in real contacts. The 25 electron barriers that were calculated at 0.6 eV or less, with 1.5 eV or more for holes, were 0.5 eV too low on average. About a fifth of the library was added after this comparison: most of its magnets, ordered alloys and semimetals, every crystal of over 24 atoms, and those with Pr, Nd or a noble gas. Eleven electron barriers with those metals, seven of them Cr's, were then 0.77 eV off, or 0.43 without Cr on BN, which was 2.2 eV too low. Three more were stopped unfinished.", "properties": {"electron barrier": {"bar": "missed, with an error in a change of substrate of 0.63 eV, against a bar of 0.40 and 1.31 for predicting no change", "least_change_taken_as_resolved": "0.65 eV"}, "hole barrier": {"bar": "missed, with an error in a change of substrate of 0.80 eV, against a bar of 0.40 and 1.71 for predicting no change", "least_change_taken_as_resolved": "0.8 eV"}}, "failed": {"a barrier's change between two metals on one substrate": "an error of 0.44 eV, against a bar of 0.40 and 0.38 for predicting no change", "work of separation": "an error in a change of 1.04 J/m², against a bar of 0.45 and 0.54 for predicting no change"}}, "known_limit": "Against measurements of liquid metals on crystals with a gap, this method's works of separation did worse than predicting no change. They are those of ideal, clean faces, and can be many times the measured ones, above all on diamond, SiC and nitrides.", "warnings": ["Nothing tests how far the two crystals would react in time, or whether this interface could be grown. Other faces, endings or oxygen contents can give very different values."], "substrate": {"formula": "SrZrO3", "space_group": "Pm-3m", "lattice_lengths_A": [4.14, 4.14, 4.14], "face": "(100)", "cells_in_the_ending": 1, "outer_planes_before_relaxing": "ZrO₂, SrO at 2.1 Å", "on_the_relaxed_bare_face": "each element's outermost atom lies at a depth of 0.0 Å for Zr, 0.0 Å for O and 1.8 Å for Sr", "hse06_gap_eV": 4.85, "r2scan_rvv10_gap_without_spin_orbit_coupling_eV": 3.9, "spin_orbit_coupling_included": true, "bare_ionisation_energy_eV": 5.74, "bare_electron_affinity_eV": 0.89}, "film": {"formula": "CrB", "space_group": "Cmcm", "lattice_lengths_A": [2.905, 7.79, 2.899], "face": "(010)", "cells_in_the_ending": 1, "outer_planes_before_relaxing": "Cr, B at 0.6 Å, B at 1.6 Å, Cr at 2.3 Å", "on_the_relaxed_bare_face": "each element's outermost atom lies at a depth of 0.0 Å for Cr and 0.4 Å for B", "note": "The lattice lengths are the unstrained crystal's, and the bare levels the strained film's.", "bare_work_function_eV": 4.2}, "fit": "2 cells of CrB(010) on 1 of SrZrO₃(100), with [10-1] along [010], in 17.1 Å² and 49 atoms; the film is strained by +1.0% and +0.8% in the plane and −0.2% along its normal", "values": {"electron_barrier_eV": 2.12, "hole_barrier_eV": 2.73, "work_of_separation_J_per_m2": 3.75, "shortest_distance_across_A": 2.02, "interface_dipole_eV": 1.19}, "standard_errors": {}, "definitions": {"electron_barrier_eV": "The substrate's conduction edge less the Fermi level.", "hole_barrier_eV": "The Fermi level less the substrate's valence edge.", "work_of_separation_J_per_m2": "The energy to part the interface into two relaxed slabs, with the film still strained.", "shortest_distance_across_A": "The shortest distance between an atom of the substrate and one of the film.", "interface_dipole_eV": "How far joining raises the film's levels against the substrate's, from where a common vacuum level puts them."}, "search": ["the learned potential PET-MAD, with D3's dispersion, relaxed 32 placings of 4 pairs of endings, and has a work of separation of 3.86 J/m² for this one", "SrZrO₃ ends, before relaxing and in one cell of its face, in ZrO₂, SrO at 2.1 Å", "CrB ends, before relaxing and in one cell of its face, in Cr, B at 0.6 Å, B at 1.6 Å, Cr at 2.3 Å"], "other_endings": [], "bonding": "shortest distance across 2.02 Å (Cr–O, the film's atom first); contacts within 1.17 times their covalent radii and 0.7 Å of both atoms' shortest: Cr–O 11.7 per nm² at 2.02 Å, B–Zr 5.8 per nm² at 2.49 Å", "structure": {"cell_A": [[4.14, 0.0, 0.0], [0.0, 4.14, 0.0], [0.0, 0.0, 44.8]], "symbols": "Sr O Zr O O Sr O Zr O O Sr O Zr O O Sr O Zr O O Sr O Zr O O Cr B B Cr Cr B B Cr Cr B B Cr Cr B B Cr Cr B B Cr Cr B B Cr", "substrate_atoms": 25, "positions_from_the_learned_potential_A": [[0.01, 0.01, 7.53], [2.05, 2.05, 7.22], [2.07, 2.07, 9.24], [4.14, 2.06, 9.3], [2.07, 4.14, 9.3], [4.14, 4.14, 11.44], [2.07, 2.07, 11.38], [2.07, 2.07, 13.43], [0.0, 2.07, 13.43], [2.07, 0.0, 13.43], [0.0, 0.0, 15.5], [2.07, 2.07, 15.5], [2.07, 2.07, 17.57], [0.0, 2.07, 17.57], [2.07, 0.0, 17.57], [0.0, 0.0, 19.64], [2.07, 2.07, 19.64], [2.07, 2.07, 21.7], [0.01, 2.02, 21.71], [2.11, 4.12, 21.71], [4.09, 0.06, 23.8], [2.11, 2.04, 23.77], [2.07, 2.08, 25.82], [0.0, 2.07, 25.79], [2.08, 0.01, 25.79], [1.04, 3.12, 37.58], [1.04, 1.05, 37.16], [0.0, 0.01, 36.07], [0.0, 2.08, 35.44], [0.0, 0.01, 33.83], [0.0, 2.08, 33.22], [3.11, 1.05, 32.2], [1.04, 1.05, 31.59], [1.04, 3.12, 29.97], [1.04, 1.05, 29.36], [0.0, 0.01, 28.3], [0.0, 2.08, 27.8], [3.11, 1.05, 37.58], [3.11, 3.12, 37.16], [2.07, 2.08, 36.07], [2.07, 0.01, 35.44], [2.07, 2.08, 33.83], [2.07, 0.01, 33.22], [1.04, 3.12, 32.2], [3.11, 3.12, 31.59], [3.11, 1.05, 29.97], [3.11, 3.12, 29.36], [2.07, 2.08, 28.3], [2.07, 0.01, 27.8]], "relaxed_positions_A": [[0.01, 0.01, 7.53], [2.05, 2.05, 7.22], [2.07, 2.07, 9.24], [4.14, 2.06, 9.3], [2.07, 4.14, 9.3], [4.14, 4.14, 11.44], [2.07, 2.07, 11.38], [2.07, 2.07, 13.43], [0.0, 2.07, 13.43], [2.07, 0.0, 13.43], [0.0, 0.0, 15.5], [2.07, 2.07, 15.5], [2.07, 2.07, 17.57], [0.0, 2.07, 17.57], [2.07, 0.0, 17.57], [0.0, 0.0, 19.64], [2.07, 2.07, 19.64], [2.07, 2.07, 21.71], [0.0, 2.06, 21.71], [2.08, 4.14, 21.71], [4.14, 0.0, 23.79], [2.07, 2.07, 23.77], [2.07, 2.08, 25.83], [0.0, 2.08, 25.79], [2.07, 0.01, 25.79], [1.04, 3.11, 37.62], [1.04, 1.04, 37.2], [0.0, 0.01, 36.11], [0.0, 2.08, 35.48], [0.0, 0.01, 33.87], [-0.0, 2.08, 33.26], [3.11, 1.04, 32.24], [1.03, 1.04, 31.62], [1.03, 3.11, 30.01], [1.04, 1.04, 29.36], [0.0, 0.01, 28.35], [0.0, 2.08, 27.81], [3.11, 1.04, 37.62], [3.11, 3.11, 37.2], [2.07, 2.08, 36.11], [2.07, 0.01, 35.48], [2.07, 2.08, 33.87], [2.07, 0.01, 33.26], [1.04, 3.11, 32.24], [3.11, 3.11, 31.62], [3.11, 1.04, 30.01], [3.1, 3.11, 29.36], [2.07, 2.08, 28.33], [2.07, 0.01, 27.81]], "largest_force_eV_per_A": 0.011}, "run_times": ["structure search with the learned potential PET-MAD and D3 (49 atoms): 145 s on 16 vCPUs (Intel Xeon).", "r²SCAN+rVV10 potentials and edges of a bulk crystal in our DFT code (5 atoms): 4 s on 16 vCPUs (AMD EPYC).", "HSE06 band edges of a bulk crystal in our DFT code (5 atoms): 7 s on 16 vCPUs (AMD EPYC).", "r²SCAN+rVV10 relaxation of a slab in our DFT code, 3 runs (24 to 49 atoms): 31 to 93 s each on 16 vCPUs (Intel Xeon).", "r²SCAN+rVV10 single point of a slab in our DFT code, 3 runs (24 to 49 atoms): 23 to 68 s each on 16 vCPUs (Intel Xeon)."]}